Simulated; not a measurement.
{"material": "P-6m2 WC(10-10) on F-43m CdTe(100)", "family": "metals on semiconductors and insulators", "design": {"substrate": "CdTe", "film": "WC", "fit": 1}, "method": "One abrupt interface between two stoichiometric slabs in vacuum, at 0 K, with the film strained to the substrate. Indices are on the axes of each space group's standard setting. Each crystal was relaxed beforehand in r²SCAN+rVV10 in VASP. The learned potential PET-MAD ranked its faces and endings, and with D3 chose the arrangement, and but for magnetic metals and some other magnets set the film's thinning and inner displacements and each slab's far face, which DFT holds as they are. r²SCAN+rVV10 in our DFT code (PAW, 480 eV, dipole correction) relaxed up to 6 Å on each side of the interface, and the same atoms of each slab alone, for up to three pairs of endings. The values are those of the pair with the highest work of separation less the cost of its two cuts, which is the potential's less what the bare slabs gain in DFT. Band edges are those of the unstrained bulk crystals in HSE06, plus any spin–orbit shift from r²SCAN in VASP, lined up by the atoms' potentials in each slab's middle, and followed to the interface along any field there.", "check_against_measurements": {"summary": "The barriers were compared with published measurements on 249 pairs, whatever face was measured and with a pair's two barriers related by its measured gap, and were 0.45 eV off for electrons and 0.53 for holes (root mean square), with the largest misses on wide gaps. Their differences between two substrates under one metal beat predicting none, though for electrons only narrowly without the gaps of over 5 eV, but those between two metals on one substrate didn't: they were 0.44 eV off against 0.38, though 70% of those measured at 0.2 eV or more had the right sign. The works were compared with those of 62 pairs, mostly from liquid drops on ceramics or glass and then raised by 28% (the median by which the solid metals' calculated surface energies exceed their liquids' measured surface tensions), and were 0.76 J/m² too high on average, most of all on nitrides, SiC and diamond, and their differences were worse than predicting none (1.04 against 0.54 J/m²). The dipole is unchecked. Where two metals' barriers were calculated to differ by 0.65 eV or more, the measured difference was typically a third of that, so a ranking of metals is the calculation's, and may not hold in real contacts. The 25 electron barriers that were calculated at 0.6 eV or less, with 1.5 eV or more for holes, were 0.5 eV too low on average. About a fifth of the library was added after this comparison: most of its magnets, ordered alloys and semimetals, every crystal of over 24 atoms, and those with Pr, Nd or a noble gas. Eleven electron barriers with those metals, seven of them Cr's, were then 0.77 eV off, or 0.43 without Cr on BN, which was 2.2 eV too low. Three more were stopped unfinished.", "properties": {"electron barrier": {"bar": "missed, with an error in a change of substrate of 0.63 eV, against a bar of 0.40 and 1.31 for predicting no change", "least_change_taken_as_resolved": "0.65 eV"}, "hole barrier": {"bar": "missed, with an error in a change of substrate of 0.80 eV, against a bar of 0.40 and 1.71 for predicting no change", "least_change_taken_as_resolved": "0.8 eV"}}, "failed": {"a barrier's change between two metals on one substrate": "an error of 0.44 eV, against a bar of 0.40 and 0.38 for predicting no change", "work of separation": "an error in a change of 1.04 J/m², against a bar of 0.45 and 0.54 for predicting no change"}}, "known_limit": "Against measurements of liquid metals on crystals with a gap, this method's works of separation did worse than predicting no change. They are those of ideal, clean faces, and can be many times the measured ones, above all on diamond, SiC and nitrides. Our DFT code often warns that a k-mesh, which is shifted off Γ, lacks the crystal's symmetry. For 107 bulk crystals with that warning, the HSE06 gaps were within 0.1 eV of VASP's. Its effect on the slabs is untested.", "warnings": ["Nothing tests how far the two crystals would react in time, or whether this interface could be grown. Other faces, endings or oxygen contents can give very different values."], "caution": "Some of these results are doubtful; see the notes after them.", "substrate": {"formula": "CdTe", "space_group": "F-43m", "lattice_lengths_A": [6.527, 6.527, 6.527], "face": "(100)", "cells_in_the_ending": 2, "outer_planes_before_relaxing": "Te, Cd₂ at 1.6 Å", "on_the_relaxed_bare_face": "each element's outermost atom lies at a depth of 0.0 Å for Te and 2.1 Å for Cd", "hse06_gap_eV": 1.29, "r2scan_rvv10_gap_without_spin_orbit_coupling_eV": 1.17, "spin_orbit_coupling_included": true, "bare_ionisation_energy_eV": 6.25, "bare_electron_affinity_eV": 4.96}, "film": {"formula": "WC", "space_group": "P-6m2", "lattice_lengths_A": [2.905, 2.905, 2.833], "face": "(10-10)", "cells_in_the_ending": 1, "outer_planes_before_relaxing": "C, W at 0.8 Å, C at 2.5 Å", "on_the_relaxed_bare_face": "each element's outermost atom lies at a depth of 0.0 Å for C and 0.6 Å for W", "note": "The lattice lengths are the unstrained crystal's, and the bare levels the strained film's.", "bare_work_function_eV": 5.39}, "fit": "5 cells of WC(10-10) on 2 of CdTe(100), with [2-423] along [001], in 42.6 Å² and 78 atoms; the film is strained by +3.0% and +0.5% in the plane and −1.1% along its normal", "values": {"electron_barrier_eV": 0.35, "hole_barrier_eV": 0.94, "work_of_separation_J_per_m2": 1.35, "shortest_distance_across_A": 2.23, "interface_dipole_eV": 0.08}, "standard_errors": {}, "definitions": {"electron_barrier_eV": "The substrate's conduction edge less the Fermi level.", "hole_barrier_eV": "The Fermi level less the substrate's valence edge.", "work_of_separation_J_per_m2": "The energy to part the interface into two relaxed slabs, with the film still strained.", "shortest_distance_across_A": "The shortest distance between an atom of the substrate and one of the film.", "interface_dipole_eV": "How far joining raises the film's levels against the substrate's, from where a common vacuum level puts them."}, "search": ["the learned potential PET-MAD, with D3's dispersion, relaxed 32 placings of 2 pairs of endings, and has a work of separation of 1.05 J/m² for this one", "CdTe(100) is made neutral by a partly filled outer plane, and ends, before relaxing and in 2 cells of its face, in Te, Cd₂ at 1.6 Å", "WC ends, before relaxing and in one cell of its face, in C, W at 0.8 Å, C at 2.5 Å"], "other_endings": ["in the same DFT with CdTe ending in Cd, Te₂ at 1.6 Å, which ranks 0.44 J/m² behind: electron barrier 0.24 eV, hole barrier 1.05 eV, dipole +1.13 eV and work of separation 0.66 J/m², with a bare ionisation energy of 5.31 eV for CdTe and C–Te nearest across (its joined cell's furthest atom, of Cd, moved 0.79 Å; less sure, for a rearranged bare slab)"], "bonding": "shortest distance across 2.23 Å (C–Cd, the film's atom first); contacts within 1.17 times their covalent radii and 0.7 Å of both atoms' shortest: C–Cd 4.7 per nm² at 2.23–2.33 Å, C–Te 4.7 per nm² at 2.24–2.25 Å, W–Te 4.7 per nm² at 2.88–2.89 Å", "structure": {"cell_A": [[4.615, 4.615, 0.0], [-4.615, 4.615, 0.0], [0.0, 0.0, 48.0]], "symbols": "Te Cd Cd Te Te Cd Cd Te Te Cd Cd Te Te Cd Cd Te Te Cd Cd Te Te Cd Cd Te Te Cd Cd Te W C W C W C W C W C W C W C W C W C W C W C W C W C W C W C W C W C W C W C W C W C W C W C W C W C", "substrate_atoms": 28, "positions_from_the_learned_potential_A": [[-0.02, 2.3, 6.86], [0.0, 0.59, 8.93], [0.01, 4.02, 8.92], [2.31, 4.62, 10.46], [-2.3, 4.62, 10.45], [-2.28, 6.93, 12.1], [2.29, 6.94, 12.1], [0.0, 2.31, 13.72], [-0.0, 6.92, 13.72], [-4.62, 4.62, 15.35], [0.0, 4.62, 15.35], [2.31, 4.62, 16.99], [-2.31, 4.62, 16.99], [-2.31, 6.92, 18.62], [-2.31, 2.31, 18.62], [-0.0, 2.31, 20.25], [-0.0, 6.92, 20.25], [-4.62, 4.62, 21.88], [0.0, 4.62, 21.88], [2.31, 4.62, 23.51], [-2.31, 4.62, 23.51], [-2.12, 6.88, 25.11], [2.12, 6.95, 25.12], [0.01, 2.39, 26.6], [-0.01, 7.01, 26.96], [3.85, 5.23, 28.56], [0.71, 4.54, 28.3], [-2.41, 4.45, 28.86], [-1.03, 3.99, 41.14], [-2.87, 3.07, 40.45], [-1.49, 2.61, 38.75], [-2.42, 4.45, 37.9], [-1.03, 3.99, 36.24], [-2.87, 3.07, 35.41], [-1.49, 2.6, 33.75], [-2.41, 4.45, 32.95], [-1.0, 3.97, 31.28], [-2.87, 3.09, 30.54], [2.66, 5.84, 41.14], [0.82, 4.92, 40.45], [2.2, 4.45, 38.75], [1.28, 6.3, 37.9], [2.66, 5.84, 36.24], [0.82, 4.91, 35.41], [2.2, 4.45, 33.74], [1.28, 6.3, 32.91], [2.69, 5.83, 31.23], [0.83, 4.92, 30.53], [1.74, 3.07, 41.14], [-0.11, 2.15, 40.45], [1.28, 1.68, 38.75], [0.35, 3.53, 37.9], [1.74, 3.07, 36.24], [-0.1, 2.15, 35.41], [1.28, 1.68, 33.75], [0.37, 3.52, 32.94], [1.72, 3.07, 31.22], [-0.1, 2.14, 30.58], [-3.8, 4.91, 41.14], [3.59, 3.99, 40.45], [0.36, 8.15, 38.75], [-0.57, 0.76, 37.9], [-3.8, 4.91, 36.24], [3.59, 3.99, 35.41], [0.36, 8.14, 33.74], [-0.57, 0.76, 32.94], [-3.81, 4.92, 31.29], [3.57, 3.98, 30.54], [-0.1, 6.76, 41.14], [-1.95, 5.84, 40.45], [-0.57, 5.38, 38.75], [-1.49, 7.22, 37.9], [-0.1, 6.76, 36.24], [-1.95, 5.84, 35.41], [-0.56, 5.38, 33.74], [-1.49, 7.22, 32.91], [-0.1, 6.76, 31.21], [-1.95, 5.81, 30.55]], "relaxed_positions_A": [[-0.02, 2.3, 6.86], [0.0, 0.59, 8.93], [0.01, 4.02, 8.92], [2.31, 4.62, 10.46], [-2.3, 4.62, 10.45], [-2.28, 6.93, 12.1], [2.29, 6.94, 12.1], [0.0, 2.31, 13.72], [0.0, 6.92, 13.72], [-4.62, 4.62, 15.35], [0.0, 4.62, 15.35], [2.31, 4.62, 16.99], [-2.31, 4.62, 16.99], [-2.31, 6.92, 18.62], [-2.31, 2.31, 18.62], [0.0, 2.31, 20.25], [0.0, 6.92, 20.25], [-4.62, 4.62, 21.88], [0.0, 4.62, 21.88], [2.31, 4.62, 23.51], [-2.31, 4.62, 23.51], [-2.2, 6.88, 25.12], [2.19, 6.95, 25.14], [0.02, 2.42, 26.65], [-0.02, 7.05, 26.88], [3.88, 5.11, 28.56], [0.68, 4.65, 28.34], [-2.42, 4.45, 28.84], [-1.03, 3.98, 41.15], [-2.88, 3.06, 40.46], [-1.49, 2.6, 38.76], [-2.42, 4.44, 37.91], [-1.03, 3.98, 36.26], [-2.87, 3.06, 35.43], [-1.49, 2.59, 33.77], [-2.41, 4.44, 32.96], [-1.0, 3.96, 31.31], [-2.86, 3.1, 30.58], [2.66, 5.83, 41.15], [0.82, 4.91, 40.46], [2.2, 4.44, 38.76], [1.28, 6.29, 37.91], [2.66, 5.83, 36.26], [0.82, 4.91, 35.43], [2.2, 4.44, 33.76], [1.29, 6.29, 32.92], [2.69, 5.83, 31.25], [0.82, 4.91, 30.55], [1.74, 3.06, 41.15], [-0.11, 2.14, 40.46], [1.28, 1.68, 38.76], [0.35, 3.52, 37.91], [1.74, 3.06, 36.26], [-0.1, 2.14, 35.43], [1.28, 1.68, 33.77], [0.36, 3.52, 32.95], [1.72, 3.06, 31.24], [-0.11, 2.13, 30.61], [-3.8, 4.9, 41.15], [3.59, 3.98, 40.46], [0.36, 8.14, 38.76], [-0.57, 0.75, 37.91], [-3.8, 4.9, 36.26], [3.59, 3.98, 35.43], [0.35, 8.13, 33.76], [-0.57, 0.75, 32.95], [-3.81, 4.92, 31.32], [3.57, 3.97, 30.57], [-0.11, 6.75, 41.15], [-1.95, 5.83, 40.46], [-0.57, 5.37, 38.76], [-1.49, 7.21, 37.91], [-0.11, 6.75, 36.26], [-1.95, 5.83, 35.43], [-0.56, 5.37, 33.76], [-1.49, 7.21, 32.92], [-0.11, 6.76, 31.23], [-1.96, 5.79, 30.6]], "largest_force_eV_per_A": 0.037}, "notes_on_the_results": {"warnings": ["CdTe's bare levels, and so the dipole, are those of its partly filled plane, and may be far from a real surface's. So may the line-up, where the crystals hardly bond.", "The joined cell has rearranged, moving an atom of Te in CdTe by 1.2 Å, and another search could end elsewhere."]}, "run_times": ["structure search with the learned potential PET-MAD and D3 (78 atoms): 234 s on 16 vCPUs (AMD EPYC).", "r²SCAN+rVV10 potentials and edges of a bulk crystal in our DFT code (2 atoms): 4 s on 16 vCPUs (AMD EPYC).", "HSE06 band edges of a bulk crystal in our DFT code (2 atoms): 9 s on 16 vCPUs (AMD EPYC).", "r²SCAN+rVV10 relaxation of a slab in our DFT code, 5 runs (28 to 78 atoms): 28 to 1,351 s each on 16 vCPUs (AMD EPYC, Intel Xeon).", "r²SCAN+rVV10 single point of a slab in our DFT code, 5 runs (28 to 78 atoms): 44 to 359 s each on 16 vCPUs (AMD EPYC, Intel Xeon)."]}